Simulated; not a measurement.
{"formula": "Fr2Gd6N2Te7", "space_group": "C2/m", "property": "altermagnetism and spin splitting", "method": {"name": "r²SCAN+rVV10", "program": "dft", "known_error": "Its classing of a given order agreed with a second analysis for all 137 antiferromagnets in our tests, so it is as sure as the calculated order and structure."}, "notes": ["These values belong to the calculated collinear order, which may well not be the real one, and another order would have others.", "The values leave out spin–orbit coupling.", "The remaining notes are on the crystal's structure and ground state.", "Nearly all the compounds of Fr from which the hull is built are copies of like elements' compounds, so a missing competing phase is likelier than usual.", "Without spin–orbit coupling, a narrow gap in r²SCAN+rVV10 of a compound of Sb, Te, Hg or Tl can be too wide as well as too narrow.", "With spin–orbit coupling a gap in r²SCAN+rVV10 is usually too narrow, so it needn't be nearer the real one than the gap without.", "r²SCAN+rVV10 can choose the wrong magnetic order, or give one to a crystal that really has none."], "caution": "The crystal's structure or ground state is in some doubt; see the notes after the results.", "values": {"is_altermagnet": false, "largest_spin_moment_within_a_sphere_μB": 6.92}, "structure": {"cell": {"a": 24.091, "b": 4.239, "c": 11.524, "beta": 103.96}, "sites": [["Fr", "4i", 0.0665, 0, 0.6962], ["Gd", "4i", 0.1655, 0, 0.3894], ["Gd", "4i", 0.2164, 0, 0.1312], ["Gd", "4i", 0.4092, 0, 0.8639], ["N", "4i", 0.1383, 0, 0.1949], ["Te", "2a", 0, 0, 0], ["Te", "4i", 0.24, 0, 0.6615], ["Te", "4i", 0.3358, 0, 0.0561], ["Te", "4i", 0.424, 0, 0.5978]], "relaxed_in": "r²SCAN+rVV10", "starting_structure": "a guess, made by putting other elements into another crystal's structure, with its cell estimated from like compounds, by learned potentials and a fit to DFT's volumes"}, "ground_state": {"method": "r²SCAN+rVV10", "program": "dft", "energy_above_hull_meV_per_atom": 0, "magnetic_order": "antiferromagnetic", "kind_of_order_is_decided_in_this_method": false}, "notes_on_the_results": {"notes": ["In the calculated order, spins are parallel out to 4.24 Å, and opposed in all of the Gd2–Gd2 pairs at 4.32 Å and in all of the Gd3–Gd3 pairs at 4.73 Å. An element's sites are numbered as they come in the structure. The real crystal's pattern can be another.", "It isn't an altermagnet, since an inversion takes one spin's atoms to the other's, which makes the two spins' bands the same at every k-point. None of the orders that were searched is one.", "The remaining notes are on the crystal's structure and ground state.", "The magnetic order is undecided, since the lowest states are too close to rank with confidence.", "The gap depends on the order: in r²SCAN+rVV10 and on the same k-points, another state, with a net moment of 14.0 μB per formula unit, has a gap that is 0.11 eV narrower.", "The ground state's band edges weren't searched for again with spin–orbit coupling, so its gap with that may be too wide."]}}